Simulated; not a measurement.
{"property": "local vibrational modes of a defect", "host": "wurtzite GaN", "formula": "GaN", "defect": "Mg on a site of Ga paired with Sc on a site of Ga", "symbol": "Mg_Ga–Sc_Ga", "charge": "-1", "space_group_of_the_host": "P6_3mc", "series": ["Local modes of Mg on a site of Ga paired with another defect, in wurtzite GaN", "Local modes of Mg_Ga–Sc_Ga in wurtzite GaN, by charge", "Local modes of Mg_Ga–Sc_Ga(-1) across hosts"], "method": "Every value is calculated by DFT, and not measured, in the plane-wave PAW program VASP 6.6.1, and is in the meta-GGA r²SCAN unless it's under another method's name. The cell has 72 sites, on the lattice of r²SCAN in our DFT code, with one mean-value k-point, a cutoff of 500 eV and the PAW files Ga_d_GW, Mg, N_GW_new and Sc_sv_GW. Its charge has a uniform background, and its forces no correction for that. Each run began with a rough one in PBEsol, from neutral atoms, whose mismatch in charge can set off a BRMIX warning there. The form and spin that it starts from were the lowest at this charge in HSE06, in a search of many sites, shapes and spins in our DFT code, on an earlier build, in which this charge is stable for some Fermi levels. That leaves out states whose carrier spreads into the host's bands. Such a search misses a lower form in about 4% of cases. r²SCAN relaxed that start, and moved the light atom (Mg#1) by ±0.02 Å along three axes. The other force constants began as the perfect supercell's in r²SCAN, with guessed springs for new bonds. Those that a local mode needs were then calculated, by further moves along it, until at least 95% of it lay along calculated moves. That analysis is by our own code. To compare methods, the screened hybrid HSE06 and the GGAs PBEsol and RPBE were each set to relax the defect in that cell, and to move it there along the highest of those modes, up to three (only the highest of a degenerate set), allowing for a small change in their shape. All keep that one lattice. Each method's own would change its values. There is no dispersion term, spin–orbit coupling, temperature or zero-point expansion of the lattice.", "lab_check": "For modes of heavier atoms, r²SCAN passed a check against 45 measured lines in semiconductors, with none in an oxide. It found no mode for one. Its harmonic values of the rest were 2.0% off on average and 9% at worst, and its changes between defects in one host were 8% off, with the right sign in 269 of the 270 that were over 3%. HSE06 was about 2% off, and PBEsol and RPBE 3 to 4% too low. Over both H and heavier atoms, 45 isotope shifts were 4.6% off. Most of the measured lines were read in abstracts, reviews and tables, and no mode in a gap of the host's bands was among them.", "known_error": "In 95 defects in oxides, nitrides and other crystals with wide gaps, a cell of about twice this size changed local modes by 0.5% on average and 2.6% at most, but for one that relaxed otherwise. A 2×2×2 k-mesh changed those of about 120 defects by 0.2% on average and 3% at most. Harder PAW files at 950 eV changed 115 defects' modes by 0.5% on average and 7% at most. Moving every atom changed three defects' by at most 0.2%. A mode near a band's edge can count as local in one cell and not in another, and one can be missed if it's weakly localised, above all in a gap, or if it lies mostly on a displaced neighbour. Under 1,000 cm⁻¹ HSE06's values, which come from its forces, are now and then rough. ", "definitions": "A local mode here lies outside the perfect crystal's phonon bands (over 1% above their top, or in a gap and 2.5% clear of them), and has at least 30% of its kinetic energy on the light atoms and their neighbours. The defect's other atoms may have modes of their own, which are given apart, and only where they were calculated and lie over 2% above the bands. The point group is that of the atoms within about 3 Å of the defect, to 0.05 Å. Modes that it makes degenerate are given as one, at their mean, since the cell's shape and its k-points can split them, and can lower the point group too. Wavenumbers are harmonic unless they're called anharmonic, and are for each element's commonest isotope. Whether a mode shows in infrared absorption or Raman scattering isn't calculated. A light atom's force constants and own wavenumbers are with every other atom held, along its three principal axes, and aren't lines of a spectrum. Its quartiles are those of the wavenumbers among which its kinetic energy along that axis is shared once all atoms move. Inside the host's bands these are rough, since they rest mostly on the perfect crystal's force constants, and are no sharp lines. A small v is a vacancy.", "structure_in_r²SCAN": {"shape": "One Mg lies on a 4-fold site of Ga, with 4 N at 2.03 to 2.04 Å. One Sc lies on a 4-fold site of Ga, with 4 N at 2.02 to 2.07 Å. Those two atoms are 3.22 Å apart.", "point_group": "Cs", "atoms_Å": {"Mg#1": "0.000 0.000 0.000", "N#2": "1.673 -0.964 -0.621", "N#3": "-1.661 -0.958 -0.669", "N#4": "0.007 1.918 -0.670", "N#5": "0.005 -0.002 2.038", "Sc#6": "1.602 -0.921 -2.643", "Ga#7": "3.197 -0.019 0.006", "Ga#8": "1.585 -0.915 2.601", "Ga#9": "1.589 2.753 -0.015", "Ga#10": "1.607 -2.758 0.005", "Ga#11": "0.021 1.826 2.589", "Ga#12": "-1.601 -2.746 -0.016", "Ga#13": "-1.633 -0.914 -2.585"}, "largest_force_left_eV/Å": 0.009}, "electrons_in_r²SCAN": {"net_spin_μB": 0, "least_gap_within_one_spin_at_the_k_point_eV": 3.65, "energies_of_other_net_spins_above_it_unrelaxed_eV": {"2 μB": 3.61}}, "top_of_the_host's_phonon_bands_in_r²SCAN": "742 cm⁻¹, from the force constants of a perfect cell of 156 sites. Those lack the long-range field of the longest longitudinal optical waves, which may lie higher, or in a gap. Without that field a gap among the optical bands can also close, and a mode in it then isn't listed.", "local_modes": [{"r²SCAN_wavenumber_cm⁻¹": 382, "degeneracy": 1, "lies": "in the gap between the host's phonon bands, from 342 to 538 cm⁻¹", "shares_of_its_kinetic_energy": {"Mg#1": 0.4, "Sc#6": 0.14, "Ga#10": 0.09, "Ga#7": 0.09, "N#2": 0.03, "Ga#11": 0.03}, "moves_for_a_longest_of_1": {"Mg#1": "-0.72 0.53 0.45", "N#2": "-0.31 0.19 -0.02", "N#3": "-0.09 -0.03 -0.01", "N#4": "-0.02 0.15 -0.04", "N#5": "-0.01 0.00 0.23", "Sc#6": "0.07 -0.06 -0.42", "Ga#7": "0.24 0.10 0.08", "Ga#8": "-0.06 0.04 0.01", "Ga#9": "-0.06 -0.04 0.00", "Ga#10": "0.05 -0.27 0.08", "Ga#11": "0.00 -0.11 -0.11"}, "changes_of_bonds_with_those_moves": {"Mg#1–N#2": 0.64, "Mg#1–N#4": -0.19, "Mg#1–N#5": -0.22}, "direction_of_Mg#1's_move": "63° from the c axis", "isotopes_in_r²SCAN": [{"change": "²⁶Mg in place of ²⁴Mg at Mg#1", "wavenumber_cm⁻¹": 376, "shift_cm⁻¹": -5.8}], "by_method_cm⁻¹": {"r²SCAN": 382, "HSE06": 382, "PBEsol": 369, "RPBE": 375, "r²SCAN on a shifted 2×2×2 k-mesh": 382}, "methods'_range_as_%_of_their_mean": 3.4}, {"r²SCAN_wavenumber_cm⁻¹": 373, "degeneracy": 1, "lies": "in the gap between the host's phonon bands, from 342 to 538 cm⁻¹", "shares_of_its_kinetic_energy": {"Mg#1": 0.41, "Ga#9": 0.09, "Ga#12": 0.08, "Ga#13": 0.04, "N#4": 0.03, "N#3": 0.03}, "moves_for_a_longest_of_1": {"Mg#1": "-0.53 -0.82 0.20", "N#2": "-0.06 0.00 0.01", "N#3": "-0.26 -0.16 -0.10", "N#4": "-0.01 -0.33 0.13", "N#5": "-0.01 -0.01 0.08", "Sc#6": "0.02 -0.06 -0.05", "Ga#7": "0.08 -0.03 0.02", "Ga#8": "-0.04 0.02 -0.03", "Ga#9": "0.18 0.20 0.04", "Ga#11": "0.00 -0.03 0.06", "Ga#12": "0.06 0.26 -0.03", "Ga#13": "0.00 -0.01 0.18"}, "changes_of_bonds_with_those_moves": {"Mg#1–N#3": -0.44, "Mg#1–N#4": 0.49, "Mg#1–N#5": -0.12}, "direction_of_Mg#1's_move": "78° from the c axis", "isotopes_in_r²SCAN": [{"change": "²⁶Mg in place of ²⁴Mg at Mg#1", "wavenumber_cm⁻¹": 368, "shift_cm⁻¹": -5.8}], "by_method_cm⁻¹": {"r²SCAN": 373, "HSE06": 374, "PBEsol": 361, "RPBE": 366, "r²SCAN on a shifted 2×2×2 k-mesh": 373}, "methods'_range_as_%_of_their_mean": 3.5}, {"r²SCAN_wavenumber_cm⁻¹": 369, "degeneracy": 1, "lies": "in the gap between the host's phonon bands, from 342 to 538 cm⁻¹", "shares_of_its_kinetic_energy": {"Mg#1": 0.36, "Ga#8": 0.09, "Ga#13": 0.07, "Ga#11": 0.07, "Sc#6": 0.03, "N#5": 0.02}, "moves_for_a_longest_of_1": {"Mg#1": "-0.55 0.10 -0.83", "N#2": "-0.07 0.03 -0.01", "N#3": "-0.23 -0.13 -0.14", "N#4": "-0.01 0.14 -0.08", "N#5": "0.00 0.00 -0.34", "Sc#6": "-0.17 0.14 0.01", "Ga#7": "0.11 0.02 -0.01", "Ga#8": "0.21 -0.14 0.15", "Ga#10": "0.02 -0.09 0.02", "Ga#11": "-0.02 0.23 0.10", "Ga#12": "0.01 0.13 -0.04", "Ga#13": "0.14 0.07 0.21"}, "changes_of_bonds_with_those_moves": {"Mg#1–N#2": 0.18, "Mg#1–N#3": -0.38, "Mg#1–N#4": -0.21, "Mg#1–N#5": 0.49}, "direction_of_Mg#1's_move": "34° from the c axis", "isotopes_in_r²SCAN": [{"change": "²⁶Mg in place of ²⁴Mg at Mg#1", "wavenumber_cm⁻¹": 364, "shift_cm⁻¹": -5.0}], "by_method_cm⁻¹": {"r²SCAN": 369, "HSE06": 369, "PBEsol": 357, "RPBE": 361, "r²SCAN on a shifted 2×2×2 k-mesh": 369}, "methods'_range_as_%_of_their_mean": 3.5}], "light_atoms_in_r²SCAN": [{"atom": "Mg#1", "neighbours_Å": {"N#2": 2.028, "N#3": 2.031, "N#4": 2.032, "N#5": 2.038}, "principal_axes": [{"axis": "0.89 0.45 -0.09", "force_constant_eV/Å²": 14.2, "own_wavenumber_cm⁻¹": 401, "quartiles_cm⁻¹": [290, 370, 380]}, {"axis": "-0.44 0.89 0.15", "force_constant_eV/Å²": 14.1, "own_wavenumber_cm⁻¹": 400, "quartiles_cm⁻¹": [290, 370, 380]}, {"axis": "0.15 -0.10 0.98", "force_constant_eV/Å²": 13.4, "own_wavenumber_cm⁻¹": 390, "quartiles_cm⁻¹": [280, 370, 370]}]}], "bonds_by_method_Å": {"mean from Mg#1 to N#2, N#3, N#4 and N#5": {"r²SCAN": 2.032, "HSE06": 2.039, "PBEsol": 2.04, "RPBE": 2.025, "r²SCAN on a shifted 2×2×2 k-mesh": 2.032}}, "host_crystal": {"primitive_cell_Å": ["3.1839 0.0000 0.0000", "-1.5920 2.7574 0.0000", "0.0000 0.0000 5.1846"], "supercell_matrices": {"72 sites": [[-2, 1, 1], [2, -1, 1], [3, 3, 1]]}}, "run_times": ["r²SCAN relaxation, force constants and local modes, in VASP, in the small cell (72 atoms): 2,729 s on 16 vCPUs (AMD EPYC).", "HSE06 relaxation and displacements, in VASP, in the small cell (72 atoms): 2,429 s on 32 vCPUs (Intel Xeon).", "PBEsol relaxation and displacements, in VASP, in the small cell (72 atoms): 409 s on 16 vCPUs (AMD EPYC).", "RPBE relaxation and displacements, in VASP, in the small cell (72 atoms): 518 s on 16 vCPUs (AMD EPYC).", "r²SCAN relaxation and displacements, in VASP, in the small cell, on a 2×2×2 k-mesh (72 atoms): 1,884 s on 16 vCPUs (AMD EPYC).", "r²SCAN single point at another spin, in VASP, in the small cell (72 atoms): 229 s on 16 vCPUs (AMD EPYC)."]}